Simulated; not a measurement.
{"formula": "LuICl2", "space_group": "C2/m", "property": "orbital make-up of the electronic states", "method": {"name": "r²SCAN+rVV10, with Löwdin's projections of the states", "program": "our DFT code", "known_error": "In our tests on 61 crystals, our DFT code and VASP agreed within 0.05 eV on a centre and 1 point on a share nine times in ten, but another choice of orbitals often changes a share by 10 to 60% of itself, and typically moves a centre by 0.1 eV, or by 0.3 for an early metal's d and 0.7 for a metal's p."}, "notes": ["Our DFT code projects the states on free atoms' orbitals, made orthogonal by Löwdin's method, and our own script averages over energy, so counts and shares are approximate.", "A shell's centre is the mean energy of the middle 80% of its filled states, over all its element's atoms, and its marks are the means around their 10% and 90% points. Its count includes its share of the bonds, so a formally empty shell has one too.", "Energies are from the valence-band top, and states are counted down to −12 eV, or −17 for Lu 5d, I 5p and Cl 3p. A shell may have gaps between its marks, so its centre is a mean and needn't be a level. Weight in a distant band can pull a mark far out, and the centre too.", "The shares of the highest filled and the lowest empty state are means over any states that are degenerate with them. Those within 0.3 eV can differ, since a flatter band nearby can outweigh that state.", "The rest of the states lies in shells that aren't named, such as most elements' outer s, or in no orbital, as between the atoms. Most metals' empty p shells aren't projected on, so their neighbours' counts and shares take in part of that weight.", "The d shell of Lu is wide enough to take in part of the neighbours' states, so its weight in the filled states can be too high.", "r²SCAN puts Lu's filled 4f levels too high, so their centre is too shallow.", "These states are calculated without spin–orbit coupling, which would split I 5p and Lu 4f.", "The remaining notes are on the crystal's structure and ground state.", "The gap of a halide in r²SCAN+rVV10 is typically 25 to 35% too narrow, by our tests.", "With spin–orbit coupling a gap in r²SCAN+rVV10 is usually too narrow, so it needn't be nearer the real one than the gap without."], "values": {"filled_shells": {"Lu 5d": {"electrons_per_atom": 1.8, "centre_eV": null, "lower_mark_eV": null, "upper_mark_eV": -0.8}, "Lu 4f": {"electrons_per_atom": 14.0, "centre_eV": -3.68, "lower_mark_eV": -3.8, "upper_mark_eV": -3.5}, "I 5p": {"electrons_per_atom": 5.3, "centre_eV": -0.81, "lower_mark_eV": -2.3, "upper_mark_eV": -0.1}, "Cl 3p": {"electrons_per_atom": 5.4, "centre_eV": -2.49, "lower_mark_eV": -3.7, "upper_mark_eV": -1.3}}, "shares_within_0.3_eV_of_the_valence_band_top_percent": {"I 5p": 85, "Cl 3p": 8, "Lu 5d": 5, "the rest": 1}, "shares_within_0.3_eV_of_the_conduction_band_bottom_percent": {"Lu 5d": 78, "Cl 3p": 7, "I 5p": 6, "the rest": 9}, "shares_of_the_highest_filled_state_percent": {"I 5p": 89, "Cl 3p": 5, "Lu 5d": 5, "the rest": 1}, "shares_of_the_lowest_empty_state_percent": {"Lu 5d": 77, "Cl 3p": 7, "I 5p": 6, "the rest": 11}}, "structure": {"cell": {"a": 6.582, "b": 12.537, "c": 6.434, "beta": 100.98}, "sites": [["Lu", "4g", 0, 0.1694, 0], ["I", "4i", 0.221, 0, 0.2754], ["Cl", "8j", 0.2211, 0.3122, 0.2309]], "relaxed_in": "r²SCAN+rVV10", "starting_structure": "a guess, made by putting other elements into another crystal's structure, and relaxing or resizing it with learned potentials"}, "ground_state": {"method": "r²SCAN+rVV10", "program": "our DFT code", "energy_above_hull_meV_per_atom": 4, "magnetic_order": "none"}, "notes_on_the_results": {"notes": ["Part of Lu 5d lies far down, among the s bands, which pull its lower mark down to −13.9 eV, and can pull its centre too, which comes out at −3.95 eV, so neither is given as a value."]}, "run_times": {"this_property": ["Our DFT code, r²SCAN+rVV10 single point with density of states (8 atoms, 100 k-points, 900-point k-mesh for the density of states): 32 s on 16 vCPUs (Intel Xeon)."]}}